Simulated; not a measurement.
{"series": "Thermal ALD from RuCl4 and SiH4", "what_changes": "the film or its face", "about": "These values are gathered from the members' own records, and the series may have further members that aren't given here. A pair of members is compared in the methods that have both. The methods disagree on it if two put it in opposite orders, each by more than any stated margin, and it's otherwise too close to tell if one is within that margin. Signs are counted likewise. A percentage is null where the mean size is within the margin. Agreement between methods doesn't show that they're right.", "quantities": [{"quantity": "the lowest temperature at which the precursor by itself goes on depositing its metal, or a carbide, nitride, oxide or phosphide of it, in K", "methods_and_checks": ["Our own mean-field simulations of thermal ALD on one face of the film, every 25 °C from 50 to 650 °C, with rate constants from plane-wave DFT: rev-vdW-DF2's structures and vibrations, and each functional's single points. Doses are 10 Pa of the precursor for 2 s and 100 Pa of each co-reactant for 10 s. optB88-vdW is close kin to rev-vdW-DF2, and RPBE has no dispersion, which can give a molecule a false barrier to landing. The model has only the film's own surface and buries free carbon only where a quantity says so, so it can miss the decomposition that ends a real window. It assumes that by-products never return, so that an uphill cycle can run, that a dose of Si or B limits itself, and that just one layer of a compound film can react in a cycle, and mixes freely. It also assumes that H and a co-reactant's own species don't crowd the precursor's, though in DFT's layers they do. Many windows rest on that, so a note gives rev-vdW-DF2's value with shared crowding where it differs. Each cycle has its own list of steps, whose choice can change a carbon-bearing precursor's growth hundreds of times, and decide whether there is any. A full layer can jam, since a step's products need their whole size in it, which can give a false lack of growth. Growth can be very sensitive to those sizes: making one residue 7% smaller cut one cycle's a hundredfold, and giving fragments that differ only in H their own sizes, in place of one, moved some onsets by over 200 K, in several functionals alike. Growth counts as the film's where it's near its composition, the precursor doesn't go on depositing with its residues, and no one foreign solid stays favoured, with over one atom a nm² of its foreign elements on the face, through all the doses (in unlimited growth, the precursor's) of the last cycle, or of most of the last ones where they swing. One usually is after some dose, so a real film may be impure. Growth doesn't count as self-limited where a longer dose of the precursor, or of a co-reactant with Al or Zn, was found to raise the deposit steeply, to several layers. All four functionals put every checked deposition from a halide, a carbonyl or RuO4 too far uphill, by about half of its enthalpy's mean size, so a lack of growth, or etching, may be false even where they agree. This model missed our pass mark against published processes (70% of each outcome right, and temperatures within 50 K, better than guessing their median and 75% in order). So did an earlier version, whose cases guided its changes. It ran at its own doses, on flat faces, and is fitted to no case, but wasn't built blind to any. Growth counted, self-limited or not, at any temperature that the paper tried, unless one foreign solid stayed favoured. The figures are rev-vdW-DF2's. Its new cases are too few for a pass. Of 6 processes that grew the metal, it grew it in 3, but all of those are just old cases with one more dose. In 6 that grew an oxide or a nitride, it grew no metal, but nothing else either. For 7 precursors, its temperatures of decomposition were a mean 219 K from the published ones (42% of the absolute temperature; +162 K with its sign), or 120 K (23%; +40 K) if their carbon can become graphite, against 85 K for guessing their median. Many of the published ones are only upper bounds, and one is disputed. On the old cases, which are no test of the changes, it grew the metal in 19 of the 24 that did (RPBE in 4, and rev-vdW-DF2 in 2 if every adsorbate crowds every other), and wrongly in 3 of the 11 that didn't. It was off by 78 K (16%; +58 K) in 18 lowest reported temperatures of growth, against 47 K for guessing, and by 267 K (50%; +255 K) in 8 of decomposition, or 126 K (24%; +37 K) with graphite, against 86 K. Temperatures outside 50 to 650 °C count as those ends, and without graphite 9 of the 15 precursors didn't decompose below 650 °C. Most of the processes that grew the metal burn the ligands of Ru, Rh or Ir, and none confirms the model's growth from a chloride, or of a silicide or an aluminide. The model also missed our pass mark on published processes for Co, Cu, Ni, Pt, W and four nitrides, with no silicide or aluminide among them. They were listed beforehand, but the model was then changed after runs on closely related cycles, and a few weren't calculated. In rev-vdW-DF2 it grew the metal in 13 of 15 that did (7 if every adsorbate crowds every other, and 4 in RPBE), though two of those were only a Cu precursor's own decomposition. The count stayed at 13 until more of nitrogen's steps were added, which made it 14, but that came after these results had been seen, so the gain is no test. It grew the metal in just 2 of 12 more that had been set aside as poorer tests. It grew a conducting nitride in 2 of 10 that did, and only from 450 °C. Of 28 that gave an oxide, another nitride or nothing, it wrongly grew the conductor in 11 (4 with that crowding), and nothing in 14. With O₂ or O₃ as the only co-reactant, all 12 processes of Co, Cu, Ni and W really gave oxides, but it gave the metal in 7. It was off by a mean 122 K (23% of the absolute temperature; +89 K with its sign) in 11 lowest reported temperatures of growth, most of all on the nitrides, against 79 K for guessing their median. In 11 temperatures of decomposition, many only bounds and none on Cu or Ni, it was off by 264 K (51%; +264 K), or 135 K (26%; +84 K) with graphite, against 66 K. Those figures count as 650 °C the 2 that didn't grow below that, and the 7 that didn't decompose (1 with graphite)."], "members": [{"member": "CsCl-type RuSi(110)", "note": "Any metal from the precursor by itself grows at this compound face's rates, though it would soon cover the face, so such growth may be false. RuCl3 (which is assumed to be as volatile as RuI3) leaves as fast as its vapour pressure in the model allows at 400 to 600 °C in rev-vdW-DF2; 375 to 600 °C in r²SCAN+rVV10; 425 to 625 °C in optB88-vdW. That rate is an upper bound, and the pressure can be several powers of ten off, so any etching, onset or end of growth there is unsure. Each functional takes free RuCl4 at its own lowest spin, with 0 unpaired electrons in rev-vdW-DF2, but 4 in r²SCAN+rVV10. On the face they all began from rev-vdW-DF2's spin, so one that favours another may bind it too weakly, by up to several tenths of an eV.", "rev-vdW-DF2": 548.0, "r²SCAN+rVV10": 573.0, "optB88-vdW": 548.0, "RPBE": 673.0}, {"member": "Ru(0001)", "note": "RuCl3 (which is assumed to be as volatile as RuI3) leaves as fast as its vapour pressure in the model allows at 400 to 575 °C in rev-vdW-DF2; 350 to 600 °C in r²SCAN+rVV10; 425 to 625 °C in optB88-vdW. That rate is an upper bound, and the pressure can be several powers of ten off, so any etching, onset or end of growth there is unsure. Each functional takes free RuCl4 at its own lowest spin, with 0 unpaired electrons in rev-vdW-DF2, but 4 in r²SCAN+rVV10. On the face they all began from rev-vdW-DF2's spin, so one that favours another may bind it too weakly, by up to several tenths of an eV.", "rev-vdW-DF2": 498.0, "r²SCAN+rVV10": 573.0, "optB88-vdW": 498.0, "RPBE": 698.0}], "agreement": {"margin": 25.0, "all methods but RPBE": {"on_each_member's_sign": {"agree": 2, "disagree": 0}, "on_each_pair's_order": {"agree": 0, "disagree": 0, "too_close_to_tell": 1}}, "all methods": {"on_each_member's_sign": {"agree": 2, "disagree": 0}, "on_each_pair's_order": {"agree": 0, "disagree": 0, "too_close_to_tell": 1}}, "r²SCAN+rVV10 against rev-vdW-DF2": {"on_each_member's_sign": {"agree": 2, "disagree": 0}, "on_each_pair's_order": {"agree": 0, "disagree": 0, "too_close_to_tell": 1}, "mean_difference": 50.0, "mean_absolute_difference_as_percent_of_the_mean_size": 9.6, "mean_absolute_difference_in_changes_between_members_as_percent_of_their_mean_size": 100.0}, "optB88-vdW against rev-vdW-DF2": {"on_each_member's_sign": {"agree": 2, "disagree": 0}, "on_each_pair's_order": {"agree": 1, "disagree": 0}, "mean_difference": 0.0, "mean_absolute_difference_as_percent_of_the_mean_size": 0.0, "mean_absolute_difference_in_changes_between_members_as_percent_of_their_mean_size": 0.0}, "RPBE against rev-vdW-DF2": {"on_each_member's_sign": {"agree": 2, "disagree": 0}, "on_each_pair's_order": {"agree": 0, "disagree": 0, "too_close_to_tell": 1}, "mean_difference": 162.0, "mean_absolute_difference_as_percent_of_the_mean_size": 31.1, "mean_absolute_difference_in_changes_between_members_as_percent_of_their_mean_size": 150.0}}}, {"quantity": "the width of the film's window of self-limited growth up to 400 °C, in K (25 for each temperature in it)", "methods_and_checks": ["Our own mean-field simulations of thermal ALD on one face of the film, every 25 °C from 50 to 650 °C, with rate constants from plane-wave DFT: rev-vdW-DF2's structures and vibrations, and each functional's single points. Doses are 10 Pa of the precursor for 2 s and 100 Pa of each co-reactant for 10 s. optB88-vdW is close kin to rev-vdW-DF2, and RPBE has no dispersion, which can give a molecule a false barrier to landing. The model has only the film's own surface and buries free carbon only where a quantity says so, so it can miss the decomposition that ends a real window. It assumes that by-products never return, so that an uphill cycle can run, that a dose of Si or B limits itself, and that just one layer of a compound film can react in a cycle, and mixes freely. It also assumes that H and a co-reactant's own species don't crowd the precursor's, though in DFT's layers they do. Many windows rest on that, so a note gives rev-vdW-DF2's value with shared crowding where it differs. Each cycle has its own list of steps, whose choice can change a carbon-bearing precursor's growth hundreds of times, and decide whether there is any. A full layer can jam, since a step's products need their whole size in it, which can give a false lack of growth. Growth can be very sensitive to those sizes: making one residue 7% smaller cut one cycle's a hundredfold, and giving fragments that differ only in H their own sizes, in place of one, moved some onsets by over 200 K, in several functionals alike. Growth counts as the film's where it's near its composition, the precursor doesn't go on depositing with its residues, and no one foreign solid stays favoured, with over one atom a nm² of its foreign elements on the face, through all the doses (in unlimited growth, the precursor's) of the last cycle, or of most of the last ones where they swing. One usually is after some dose, so a real film may be impure. Growth doesn't count as self-limited where a longer dose of the precursor, or of a co-reactant with Al or Zn, was found to raise the deposit steeply, to several layers. All four functionals put every checked deposition from a halide, a carbonyl or RuO4 too far uphill, by about half of its enthalpy's mean size, so a lack of growth, or etching, may be false even where they agree. This model missed our pass mark against published processes (70% of each outcome right, and temperatures within 50 K, better than guessing their median and 75% in order). So did an earlier version, whose cases guided its changes. It ran at its own doses, on flat faces, and is fitted to no case, but wasn't built blind to any. Growth counted, self-limited or not, at any temperature that the paper tried, unless one foreign solid stayed favoured. The figures are rev-vdW-DF2's. Its new cases are too few for a pass. Of 6 processes that grew the metal, it grew it in 3, but all of those are just old cases with one more dose. In 6 that grew an oxide or a nitride, it grew no metal, but nothing else either. For 7 precursors, its temperatures of decomposition were a mean 219 K from the published ones (42% of the absolute temperature; +162 K with its sign), or 120 K (23%; +40 K) if their carbon can become graphite, against 85 K for guessing their median. Many of the published ones are only upper bounds, and one is disputed. On the old cases, which are no test of the changes, it grew the metal in 19 of the 24 that did (RPBE in 4, and rev-vdW-DF2 in 2 if every adsorbate crowds every other), and wrongly in 3 of the 11 that didn't. It was off by 78 K (16%; +58 K) in 18 lowest reported temperatures of growth, against 47 K for guessing, and by 267 K (50%; +255 K) in 8 of decomposition, or 126 K (24%; +37 K) with graphite, against 86 K. Temperatures outside 50 to 650 °C count as those ends, and without graphite 9 of the 15 precursors didn't decompose below 650 °C. Most of the processes that grew the metal burn the ligands of Ru, Rh or Ir, and none confirms the model's growth from a chloride, or of a silicide or an aluminide. The model also missed our pass mark on published processes for Co, Cu, Ni, Pt, W and four nitrides, with no silicide or aluminide among them. They were listed beforehand, but the model was then changed after runs on closely related cycles, and a few weren't calculated. In rev-vdW-DF2 it grew the metal in 13 of 15 that did (7 if every adsorbate crowds every other, and 4 in RPBE), though two of those were only a Cu precursor's own decomposition. The count stayed at 13 until more of nitrogen's steps were added, which made it 14, but that came after these results had been seen, so the gain is no test. It grew the metal in just 2 of 12 more that had been set aside as poorer tests. It grew a conducting nitride in 2 of 10 that did, and only from 450 °C. Of 28 that gave an oxide, another nitride or nothing, it wrongly grew the conductor in 11 (4 with that crowding), and nothing in 14. With O₂ or O₃ as the only co-reactant, all 12 processes of Co, Cu, Ni and W really gave oxides, but it gave the metal in 7. It was off by a mean 122 K (23% of the absolute temperature; +89 K with its sign) in 11 lowest reported temperatures of growth, most of all on the nitrides, against 79 K for guessing their median. In 11 temperatures of decomposition, many only bounds and none on Cu or Ni, it was off by 264 K (51%; +264 K), or 135 K (26%; +84 K) with graphite, against 66 K. Those figures count as 650 °C the 2 that didn't grow below that, and the 7 that didn't decompose (1 with graphite)."], "members": [{"member": "CsCl-type RuSi(110)", "note": "Any metal from the precursor by itself grows at this compound face's rates, though it would soon cover the face, so such growth may be false. RuCl3 (which is assumed to be as volatile as RuI3) leaves as fast as its vapour pressure in the model allows at 400 to 600 °C in rev-vdW-DF2; 375 to 600 °C in r²SCAN+rVV10; 425 to 625 °C in optB88-vdW. That rate is an upper bound, and the pressure can be several powers of ten off, so any etching, onset or end of growth there is unsure. Each functional takes free RuCl4 at its own lowest spin, with 0 unpaired electrons in rev-vdW-DF2, but 4 in r²SCAN+rVV10. On the face they all began from rev-vdW-DF2's spin, so one that favours another may bind it too weakly, by up to several tenths of an eV. In rev-vdW-DF2 at 250 to 400 °C a dose converts or removes nearly all of the main solid in the one layer within reach, so with a deeper reach it might go on.", "rev-vdW-DF2": 0.0, "r²SCAN+rVV10": 0.0, "optB88-vdW": 0.0, "RPBE": 0.0}, {"member": "Ru(0001)", "note": "With shared crowding, 0 K. At 275 °C rev-vdW-DF2 favours solid Ru2Si3 after SiH4, by 1.06 eV an atom. The model keeps such atoms on top, for another dose to remove, so a real film may be less pure, or that solid. RuCl3 (which is assumed to be as volatile as RuI3) leaves as fast as its vapour pressure in the model allows at 400 to 575 °C in rev-vdW-DF2; 350 to 600 °C in r²SCAN+rVV10; 425 to 625 °C in optB88-vdW. That rate is an upper bound, and the pressure can be several powers of ten off, so any etching, onset or end of growth there is unsure. Each functional takes free RuCl4 at its own lowest spin, with 0 unpaired electrons in rev-vdW-DF2, but 4 in r²SCAN+rVV10. On the face they all began from rev-vdW-DF2's spin, so one that favours another may bind it too weakly, by up to several tenths of an eV.", "optB88-vdW": 150.0, "RPBE": 375.0}]}]}